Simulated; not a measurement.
{"formula": "Cs3Ge2S4", "space_group": "C2/c", "property": "Bader charges", "method": {"name": "r²SCAN+rVV10, with Bader's analysis of the density", "program": "our DFT code", "known_error": "In our tests on over 100 crystals, our DFT code's and VASP's mean charges of an element differed by 0.01 e in the median, and by about 0.3 e at most, in perchlorates, where our DFT code's match a calculation with all the electrons."}, "notes": ["Sites are numbered by element in the order of the structure's list, and are given only where an element's atoms differ by 0.05 e or more.", "A Bader charge is not an oxidation state: in a salt it's usually smaller, and in an alloy it also counts how the atoms share the space.", "Our own script averages the atoms' charges, and gives any maximum of the density on a bond between two like atoms of a non-metal or metalloid to those atoms.", "Electrons between the atoms, as in an electride, count as an atom's unless the density has a maximum there."], "caution": "The crystal's structure or ground state is in some doubt; see the notes after the results.", "structure": {"cell": {"a": 12.693, "b": 10.567, "c": 9.551, "beta": 103.01}, "sites": [["Cs", "4e", 0, 0.128, 0.25], ["Cs", "8f", 0.1456, 0.3597, 0.6519], ["Ge", "8f", 0.1841, 0.1203, 0.9327], ["S", "8f", 0.1345, 0.3103, 0.0313], ["S", "8f", 0.1797, 0.0385, 0.5838]], "relaxed_in": "r²SCAN+rVV10", "starting_structure": "a guess, made by putting other elements into a known structure and scaling its cell"}, "values": {"mean_charges_e": {"Cs": 0.81, "Ge": 0.83, "S": -1.02}, "charges_of_unlike_sites_e": {"S1": -0.99, "S2": -1.05}, "mean_basin_volumes_Å3": {"Cs": 38.8, "Ge": 21.2, "S": 35.3}}, "ground_state": {"method": "r²SCAN+rVV10", "program": "our DFT code", "energy_above_hull_meV_per_atom": 177, "magnetic_order": "none"}, "notes_on_the_results": {"notes": ["The basins leave out 4% of the cell, where the density is under 0.001 electrons per bohr³.", "The remaining notes are on the crystal's structure and ground state.", "The crystal's relaxation moved far from the starting structure."]}, "run_times": {"this_property": ["Our DFT code, r²SCAN+rVV10 single point with Bader charges (18 atoms, 144 k-points): 35 s on 16 vCPUs (Intel Xeon)."]}}